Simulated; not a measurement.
{"series": "Wet etching by F⁻, with 3 further water molecules: Ge–GeH₃, with H or GeH₃ on the centre", "what_changes": "the number of GeH₃ groups on the centre", "about": "These values are gathered from the members' own records, and the series may have further members that aren't given here. A pair of members is compared in the methods that have both. The methods disagree on it if two put it in opposite orders, each by more than any stated margin, and it's otherwise too close to tell if one is within that margin. Signs are counted likewise. A percentage is null where the mean size is within the margin. Agreement between methods doesn't show that they're right.", "quantities": [{"quantity": "the free-energy barrier at 25 °C, in kJ/mol, as the largest rise from the separate reactants, their complex or an intermediate", "methods_and_checks": ["Each cluster is a free molecule, whose name gives the bond that breaks after a dash, or as atoms 1 and 2 of its SMILES, and one step's rate isn't a film's etch rate. The functionals' values are def2-TZVPD single points by PySCF 2.15.1, in SMD water unless another continuum is named, on B3LYP-D4's structures, which a learned potential proposed, and with B3LYP-D4's vibrations. Any CCSD(T) is Psi4 1.11's DLPNO, with MP2's correction to the basis limit and ωB97M-V's solvation. The separate reactants are the cluster alone, and the etchant with its waters, each at 1 mol/L but for water, which is pure. Every method's barrier is along the path whose top is the lowest found by ωB97M-V, though it may start from a minimum beside that path, and every method's highest free energy is on that same path, which needn't be the lowest by the other methods. These calculations missed their check against measurements. ωB97M-V's barriers are 13 kJ/mol (17%) off on average for molecules in water, and order 49 of 53 clearly different pairs rightly, but its differences are about as far off as the measured ones are large. Against films' etch rates it's 27 kJ/mol (30%) off for Si, Ge and their compounds, and 44 (54%) too low for metals' oxides. It orders only 24 of 35 clear pairs of films rightly, and wrongly makes nitride faster than silica in dilute HF, and Ge slower than Si in H₂O₂."], "members": [{"member": "GeH₃–GeH₃", "note": "Direct.", "ωB97M-V": 151.6, "PBE0-D3(BJ)": 152.5, "r²SCAN-D4": 139.5, "LC-ωPBE-D3(BJ)": 165.5, "CCSD(T)": 167.1, "ωB97M-V in C-PCM": 142.1}, {"member": "GeH₂(GeH₃)–GeH₃", "note": "Direct.", "ωB97M-V": 159.2, "PBE0-D3(BJ)": 162.3, "r²SCAN-D4": 148.2, "LC-ωPBE-D3(BJ)": 171.6, "CCSD(T)": 178.8, "ωB97M-V in C-PCM": 148.0}, {"member": "GeH(GeH₃)₂–GeH₃", "note": "Direct.", "ωB97M-V": 159.7, "PBE0-D3(BJ)": 165.8, "r²SCAN-D4": 149.6, "LC-ωPBE-D3(BJ)": 174.2, "ωB97M-V in C-PCM": 154.7}, {"member": "Ge(GeH₃)₃–GeH₃", "note": "Direct.", "ωB97M-V": 169.9, "PBE0-D3(BJ)": 178.3, "r²SCAN-D4": 160.7, "LC-ωPBE-D3(BJ)": 185.8, "ωB97M-V in C-PCM": 164.6}], "agreement": {"margin": 4.0, "all methods": {"on_each_member's_sign": {"agree": 4, "disagree": 0}, "on_each_pair's_order": {"agree": 5, "disagree": 0, "too_close_to_tell": 1}}, "PBE0-D3(BJ) against ωB97M-V": {"on_each_member's_sign": {"agree": 4, "disagree": 0}, "on_each_pair's_order": {"agree": 5, "disagree": 0, "too_close_to_tell": 1}, "mean_difference": 4.63, "mean_absolute_difference_as_percent_of_the_mean_size": 2.9, "mean_absolute_difference_in_changes_between_members_as_percent_of_their_mean_size": 46.0}, "r²SCAN-D4 against ωB97M-V": {"on_each_member's_sign": {"agree": 4, "disagree": 0}, "on_each_pair's_order": {"agree": 5, "disagree": 0, "too_close_to_tell": 1}, "mean_difference": -10.6, "mean_absolute_difference_as_percent_of_the_mean_size": 6.6, "mean_absolute_difference_in_changes_between_members_as_percent_of_their_mean_size": 17.3}, "LC-ωPBE-D3(BJ) against ωB97M-V": {"on_each_member's_sign": {"agree": 4, "disagree": 0}, "on_each_pair's_order": {"agree": 5, "disagree": 0, "too_close_to_tell": 1}, "mean_difference": 14.2, "mean_absolute_difference_as_percent_of_the_mean_size": 8.9, "mean_absolute_difference_in_changes_between_members_as_percent_of_their_mean_size": 20.0}, "ωB97M-V in C-PCM against ωB97M-V": {"on_each_member's_sign": {"agree": 4, "disagree": 0}, "on_each_pair's_order": {"agree": 5, "disagree": 0, "too_close_to_tell": 1}, "mean_difference": -7.75, "mean_absolute_difference_as_percent_of_the_mean_size": 4.8, "mean_absolute_difference_in_changes_between_members_as_percent_of_their_mean_size": 41.2}, "CCSD(T) against ωB97M-V": {"on_each_member's_sign": {"agree": 2, "disagree": 0}, "on_each_pair's_order": {"agree": 1, "disagree": 0}, "mean_difference": 17.6, "mean_absolute_difference_as_percent_of_the_mean_size": 11.3, "mean_absolute_difference_in_changes_between_members_as_percent_of_their_mean_size": 53.9}}}, {"quantity": "the path's highest free energy above the separate reactants at 25 °C, in kJ/mol", "methods_and_checks": ["Each cluster is a free molecule, whose name gives the bond that breaks after a dash, or as atoms 1 and 2 of its SMILES, and one step's rate isn't a film's etch rate. The functionals' values are def2-TZVPD single points by PySCF 2.15.1, in SMD water unless another continuum is named, on B3LYP-D4's structures, which a learned potential proposed, and with B3LYP-D4's vibrations. Any CCSD(T) is Psi4 1.11's DLPNO, with MP2's correction to the basis limit and ωB97M-V's solvation. The separate reactants are the cluster alone, and the etchant with its waters, each at 1 mol/L but for water, which is pure. Every method's barrier is along the path whose top is the lowest found by ωB97M-V, though it may start from a minimum beside that path, and every method's highest free energy is on that same path, which needn't be the lowest by the other methods. These calculations missed their check against measurements. ωB97M-V's barriers are 13 kJ/mol (17%) off on average for molecules in water, and order 49 of 53 clearly different pairs rightly, but its differences are about as far off as the measured ones are large. Against films' etch rates it's 27 kJ/mol (30%) off for Si, Ge and their compounds, and 44 (54%) too low for metals' oxides. It orders only 24 of 35 clear pairs of films rightly, and wrongly makes nitride faster than silica in dilute HF, and Ge slower than Si in H₂O₂."], "members": [{"member": "GeH₃–GeH₃", "ωB97M-V": 151.6, "PBE0-D3(BJ)": 152.5, "r²SCAN-D4": 139.5, "LC-ωPBE-D3(BJ)": 165.5, "CCSD(T)": 167.1, "ωB97M-V in C-PCM": 142.1}, {"member": "GeH₂(GeH₃)–GeH₃", "ωB97M-V": 159.2, "PBE0-D3(BJ)": 162.3, "r²SCAN-D4": 148.2, "LC-ωPBE-D3(BJ)": 171.6, "CCSD(T)": 178.8, "ωB97M-V in C-PCM": 148.0}, {"member": "GeH(GeH₃)₂–GeH₃", "ωB97M-V": 159.7, "PBE0-D3(BJ)": 165.8, "r²SCAN-D4": 149.6, "LC-ωPBE-D3(BJ)": 174.2, "ωB97M-V in C-PCM": 154.7}, {"member": "Ge(GeH₃)₃–GeH₃", "ωB97M-V": 169.9, "PBE0-D3(BJ)": 178.3, "r²SCAN-D4": 160.7, "LC-ωPBE-D3(BJ)": 185.8, "ωB97M-V in C-PCM": 164.6}], "agreement": {"margin": 4.0, "all methods": {"on_each_member's_sign": {"agree": 4, "disagree": 0}, "on_each_pair's_order": {"agree": 5, "disagree": 0, "too_close_to_tell": 1}}, "PBE0-D3(BJ) against ωB97M-V": {"on_each_member's_sign": {"agree": 4, "disagree": 0}, "on_each_pair's_order": {"agree": 5, "disagree": 0, "too_close_to_tell": 1}, "mean_difference": 4.63, "mean_absolute_difference_as_percent_of_the_mean_size": 2.9, "mean_absolute_difference_in_changes_between_members_as_percent_of_their_mean_size": 46.0}, "r²SCAN-D4 against ωB97M-V": {"on_each_member's_sign": {"agree": 4, "disagree": 0}, "on_each_pair's_order": {"agree": 5, "disagree": 0, "too_close_to_tell": 1}, "mean_difference": -10.6, "mean_absolute_difference_as_percent_of_the_mean_size": 6.6, "mean_absolute_difference_in_changes_between_members_as_percent_of_their_mean_size": 17.3}, "LC-ωPBE-D3(BJ) against ωB97M-V": {"on_each_member's_sign": {"agree": 4, "disagree": 0}, "on_each_pair's_order": {"agree": 5, "disagree": 0, "too_close_to_tell": 1}, "mean_difference": 14.2, "mean_absolute_difference_as_percent_of_the_mean_size": 8.9, "mean_absolute_difference_in_changes_between_members_as_percent_of_their_mean_size": 20.0}, "ωB97M-V in C-PCM against ωB97M-V": {"on_each_member's_sign": {"agree": 4, "disagree": 0}, "on_each_pair's_order": {"agree": 5, "disagree": 0, "too_close_to_tell": 1}, "mean_difference": -7.75, "mean_absolute_difference_as_percent_of_the_mean_size": 4.8, "mean_absolute_difference_in_changes_between_members_as_percent_of_their_mean_size": 41.2}, "CCSD(T) against ωB97M-V": {"on_each_member's_sign": {"agree": 2, "disagree": 0}, "on_each_pair's_order": {"agree": 1, "disagree": 0}, "mean_difference": 17.6, "mean_absolute_difference_as_percent_of_the_mean_size": 11.3, "mean_absolute_difference_in_changes_between_members_as_percent_of_their_mean_size": 53.9}}}]}